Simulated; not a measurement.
{"material": "amorphous Si₉₁Mg₉ oxide", "family": "silicate, aluminate and oxynitride glasses", "design": {"Al": 0, "Mg": 9, "Sr": 0, "La": 0, "Y": 0, "Sc": 0, "Ta": 0, "Ti": 0, "nitrogen": 0}, "nominal_atomic_percent": {"Si": 31.27, "Mg": 3.09, "O": 65.64}, "method": "One small cell of this glass, which a learned potential quenched from the melt. r²SCAN in the DFT code relaxed the atoms without spin, in a cell whose volume the potential had set, and HSE06 was run on the result. A gap lies between a cell's highest filled and lowest empty levels at Γ, so tail and defect states count. The formation energy is from the elements' crystals and O₂ and N₂ molecules, with no correction. The quench is many orders of magnitude faster than any real melt's, and the glass has no hydrogen or pores, so a deposited film may be denser or lighter. This composition may crystallise or unmix when it is really melted.", "check_against_measurements": "None of these values has been checked against measurements.", "atoms_in_the_cell": {"Mg": 3, "O": 53, "Si": 25}, "shows_crystalline_order": false, "formation_energy_ev_per_atom": -2.891, "r2scan_gap_ev": 4.829, "hse06_gap_ev": 5.937, "relaxation": {"converged": true, "steps": 7, "energy_change_ev": -0.11, "largest_force_left_ev_per_angstrom": 0.057}, "structure_from_the_learned_potential": {"cubic_cell_side_angstrom": 10.603, "positions_angstrom": {"Mg": [[9.952, 9.828, 9.82], [7.948, 8.404, 0.702], [0.282, 0.472, 7.325]], "O": [[8.601, 1.298, 2.573], [1.054, 7.139, 2.094], [6.309, 1.797, 3.784], [1.802, 3.018, 1.699], [6.12, 9.482, 8.54], [7.991, 9.11, 6.917], [0.957, 2.298, 6.74], [7.544, 9.393, 4.454], [10.207, 9.763, 5.882], [3.714, 10.027, 9.588], [6.83, 6.947, 8.557], [10.079, 4.012, 5.533], [5.71, 8.67, 2.8], [4.709, 5.299, 9.781], [0.916, 7.412, 6.641], [9.069, 7.594, 1.942], [2.938, 0.681, 6.24], [3.429, 8.324, 1.569], [3.309, 4.164, 3.567], [6.777, 5.67, 0.349], [0.167, 2.856, 10.219], [5.998, 7.375, 5.05], [6.856, 5.629, 3.126], [2.607, 5.725, 5.563], [5.993, 7.947, 0.443], [1.934, 2.051, 4.201], [2.544, 3.888, 9.903], [3.812, 8.998, 7.193], [0.731, 4.932, 7.475], [5.751, 3.644, 1.826], [4.814, 9.765, 4.959], [6.33, 1.147, 1.268], [1.44, 9.128, 0.3], [2.138, 1.196, 10.479], [1.162, 10.074, 8.662], [10.48, 7.916, 4.217], [8.564, 10.281, 0.604], [2.133, 9.136, 5.118], [2.317, 6.468, 10.598], [4.763, 6.204, 1.944], [9.609, 0.854, 8.735], [7.928, 5.551, 5.368], [8.309, 3.377, 3.975], [8.305, 2.241, 10.553], [4.005, 1.823, 2.52], [5.234, 4.952, 5.202], [8.62, 8.503, 9.385], [8.432, 0.963, 5.295], [3.368, 3.283, 6.052], [2.831, 5.976, 8.122], [9.391, 3.284, 8.082], [9.883, 5.53, 3.434], [4.501, 7.561, 9.244]], "Si": [[4.936, 7.809, 1.697], [2.328, 2.088, 5.774], [9.045, 4.686, 4.518], [7.963, 1.075, 1.074], [6.013, 8.832, 4.361], [10.539, 3.643, 7.001], [2.157, 10.276, 9.894], [6.48, 5.87, 4.695], [5.787, 6.599, 9.823], [9.473, 2.301, 9.415], [3.451, 9.777, 5.846], [3.104, 5.416, 9.622], [0.672, 8.501, 5.456], [3.664, 4.585, 5.093], [1.773, 6.048, 6.936], [4.56, 9.023, 8.633], [1.698, 2.752, 0.1], [2.751, 2.763, 2.961], [6.079, 5.223, 1.744], [8.516, 9.943, 5.636], [10.212, 7.04, 2.857], [5.585, 2.115, 2.341], [7.939, 1.825, 3.958], [2.037, 7.718, 0.977], [7.419, 8.479, 8.327]]}}, "structure_relaxed_by_dft": {"cubic_cell_side_angstrom": 10.603, "positions_angstrom": {"Mg": [[9.961, 9.824, 9.816], [7.942, 8.434, 0.729], [0.266, 0.469, 7.318]], "O": [[8.6, 1.321, 2.565], [1.018, 7.157, 2.084], [6.306, 1.763, 3.775], [1.781, 3.007, 1.686], [6.118, 9.481, 8.56], [7.967, 9.09, 6.917], [0.937, 2.274, 6.691], [7.522, 9.386, 4.444], [10.191, 9.724, 5.896], [3.726, 10.028, 9.624], [6.82, 6.947, 8.566], [10.096, 4.056, 5.522], [5.681, 8.698, 2.793], [4.711, 5.293, 9.85], [0.931, 7.39, 6.684], [9.023, 7.659, 2.028], [2.949, 0.695, 6.244], [3.415, 8.322, 1.56], [3.272, 4.17, 3.557], [6.814, 5.673, 0.349], [0.179, 2.873, 10.174], [5.976, 7.362, 5.037], [6.895, 5.644, 3.112], [2.641, 5.764, 5.565], [5.997, 7.934, 0.451], [1.953, 2.03, 4.178], [2.547, 3.907, 9.913], [3.805, 9.013, 7.232], [0.816, 4.871, 7.469], [5.783, 3.655, 1.868], [4.802, 9.752, 4.982], [6.347, 1.16, 1.246], [1.415, 9.13, 0.271], [2.11, 1.199, 10.446], [1.187, 10.066, 8.617], [10.501, 7.848, 4.264], [8.589, 10.3, 0.603], [2.121, 9.138, 5.171], [2.3, 6.478, 10.597], [4.785, 6.205, 1.951], [9.624, 0.853, 8.741], [7.919, 5.555, 5.369], [8.277, 3.362, 4.014], [8.331, 2.261, 10.549], [4.013, 1.842, 2.492], [5.237, 4.933, 5.145], [8.613, 8.517, 9.397], [8.446, 0.933, 5.293], [3.341, 3.308, 6.033], [2.867, 5.98, 8.134], [9.396, 3.272, 8.049], [9.85, 5.518, 3.398], [4.493, 7.556, 9.263]], "Si": [[4.929, 7.806, 1.685], [2.328, 2.095, 5.752], [9.022, 4.693, 4.507], [7.981, 1.091, 1.055], [5.991, 8.823, 4.357], [10.541, 3.644, 6.98], [2.16, 10.279, 9.869], [6.484, 5.868, 4.669], [5.793, 6.582, 9.838], [9.476, 2.31, 9.399], [3.449, 9.779, 5.882], [3.113, 5.434, 9.641], [0.675, 8.466, 5.49], [3.662, 4.6, 5.071], [1.813, 6.037, 6.95], [4.563, 9.02, 8.672], [1.696, 2.761, 0.079], [2.749, 2.763, 2.937], [6.108, 5.23, 1.735], [8.492, 9.912, 5.635], [10.185, 7.043, 2.861], [5.602, 2.114, 2.329], [7.93, 1.803, 3.956], [2.017, 7.732, 0.971], [7.41, 8.474, 8.349]]}}, "run_times": ["a learned potential's quench at 7 K/ps in LAMMPS, 4 melts to a run, 4 runs (399 to 401 atoms): 4,793 to 4,873 s each on 4 vCPUs (AMD EPYC).", "a learned potential's quench of 6 small cells in LAMMPS (79 atoms): 282 s on 4 vCPUs (AMD EPYC).", "r²SCAN relaxation, 6 runs (79 to 81 atoms): 19 to 45 s each on 16 vCPUs (AMD EPYC, Intel Xeon).", "r²SCAN single point, 6 runs (79 to 81 atoms): 5 to 12 s each on 16 vCPUs (AMD EPYC).", "HSE06 single point, 6 runs (79 to 81 atoms): 13 to 23 s each on 16 vCPUs (AMD EPYC, Intel Xeon)."]}